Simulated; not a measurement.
{"material": "Pmmn TaNi₃(001) on R-3c AlF₃(10-11)", "family": "metals on semiconductors and insulators", "design": {"substrate": "AlF3", "film": "TaNi3", "fit": 1}, "method": "One abrupt interface between two stoichiometric slabs in vacuum, at 0 K, with the film strained to the substrate. Indices are on the axes of each space group's standard setting. Each crystal was relaxed beforehand in r²SCAN+rVV10 in VASP. The learned potential PET-MAD ranked its faces and endings, and with D3 chose the arrangement, and but for magnetic metals and some other magnets set the film's thinning and inner displacements and each slab's far face, which DFT holds as they are. r²SCAN+rVV10 in our DFT code (PAW, 480 eV, dipole correction) relaxed up to 6 Å on each side of the interface, and the same atoms of each slab alone, for up to three pairs of endings. The values are those of the pair with the highest work of separation less the cost of its two cuts, which is the potential's less what the bare slabs gain in DFT. Band edges are those of the unstrained bulk crystals in HSE06, plus any spin–orbit shift from r²SCAN in VASP, lined up by the atoms' potentials in each slab's middle, and followed to the interface along any field there.", "check_against_measurements": {"summary": "The barriers were compared with published measurements on 249 pairs, whatever face was measured and with a pair's two barriers related by its measured gap, and were 0.45 eV off for electrons and 0.53 for holes (root mean square), with the largest misses on wide gaps. Their differences between two substrates under one metal beat predicting none, though for electrons only narrowly without the gaps of over 5 eV, but those between two metals on one substrate didn't: they were 0.44 eV off against 0.38, though 70% of those measured at 0.2 eV or more had the right sign. The works were compared with those of 62 pairs, mostly from liquid drops on ceramics or glass and then raised by 28% (the median by which the solid metals' calculated surface energies exceed their liquids' measured surface tensions), and were 0.76 J/m² too high on average, most of all on nitrides, SiC and diamond, and their differences were worse than predicting none (1.04 against 0.54 J/m²). The dipole is unchecked. Where two metals' barriers were calculated to differ by 0.65 eV or more, the measured difference was typically a third of that, so a ranking of metals is the calculation's, and may not hold in real contacts. The 25 electron barriers that were calculated at 0.6 eV or less, with 1.5 eV or more for holes, were 0.5 eV too low on average. About a fifth of the library was added after this comparison: most of its magnets, ordered alloys and semimetals, every crystal of over 24 atoms, and those with Pr, Nd or a noble gas. Eleven electron barriers with those metals, seven of them Cr's, were then 0.77 eV off, or 0.43 without Cr on BN, which was 2.2 eV too low. Three more were stopped unfinished.", "properties": {"electron barrier": {"bar": "missed, with an error in a change of substrate of 0.63 eV, against a bar of 0.40 and 1.31 for predicting no change", "least_change_taken_as_resolved": "0.65 eV"}, "hole barrier": {"bar": "missed, with an error in a change of substrate of 0.80 eV, against a bar of 0.40 and 1.71 for predicting no change", "least_change_taken_as_resolved": "0.8 eV"}}, "failed": {"a barrier's change between two metals on one substrate": "an error of 0.44 eV, against a bar of 0.40 and 0.38 for predicting no change", "work of separation": "an error in a change of 1.04 J/m², against a bar of 0.45 and 0.54 for predicting no change"}}, "known_limit": "Against measurements of liquid metals on crystals with a gap, this method's works of separation did worse than predicting no change. They are those of ideal, clean faces, and can be many times the measured ones, above all on diamond, SiC and nitrides. Our DFT code often warns that a k-mesh, which is shifted off Γ, lacks the crystal's symmetry. For 107 bulk crystals with that warning, the HSE06 gaps were within 0.1 eV of VASP's. Its effect on the slabs is untested.", "warnings": ["Nothing tests how far the two crystals would react in time, or whether this interface could be grown. Other faces, endings or oxygen contents can give very different values."], "caution": "Some of these results are doubtful; see the notes after them.", "substrate": {"formula": "AlF3", "space_group": "R-3c", "lattice_lengths_A": [4.795, 4.795, 12.48], "face": "(10-11)", "cells_in_the_ending": 2, "outer_planes_before_relaxing": "F, F₂ at 0.4 Å, Al₂ at 1.0 Å, F₂ at 1.6 Å", "on_the_relaxed_bare_face": "each element's outermost atom lies at a depth of 0.0 Å for F and 1.5 Å for Al", "hse06_gap_eV": 10.75, "r2scan_rvv10_gap_without_spin_orbit_coupling_eV": 9.22, "spin_orbit_coupling_included": false, "bare_ionisation_energy_eV": 14.03, "bare_electron_affinity_eV": 3.29}, "film": {"formula": "TaNi3", "space_group": "Pmmn", "lattice_lengths_A": [4.198, 5.043, 4.493], "face": "(001)", "cells_in_the_ending": 1, "outer_planes_before_relaxing": "Ni₂, TaNi at 0.8 Å, TaNi at 2.3 Å", "on_the_relaxed_bare_face": "each element's outermost atom lies at a depth of 0.0 Å for Ni and 0.9 Å for Ta", "note": "The lattice lengths are the unstrained crystal's, and the bare levels the strained film's.", "bare_work_function_eV": 4.93}, "fit": "2 cells of TaNi₃(001) on 2 of AlF₃(10-11), with [010] along [01-1-1], in 42.0 Å² and 128 atoms; the film is strained by +2.1% and −2.8% in the plane and +0.5% along its normal", "values": {"electron_barrier_eV": 3.97, "hole_barrier_eV": 6.78, "work_of_separation_J_per_m2": 0.83, "shortest_distance_across_A": 1.95, "interface_dipole_eV": -2.32}, "standard_errors": {}, "definitions": {"electron_barrier_eV": "The substrate's conduction edge less the Fermi level.", "hole_barrier_eV": "The Fermi level less the substrate's valence edge.", "work_of_separation_J_per_m2": "The energy to part the interface into two relaxed slabs, with the film still strained.", "shortest_distance_across_A": "The shortest distance between an atom of the substrate and one of the film.", "interface_dipole_eV": "How far joining raises the film's levels against the substrate's, from where a common vacuum level puts them."}, "search": ["the learned potential PET-MAD, with D3's dispersion, relaxed 32 placings, and has a work of separation of 0.91 J/m² for this one", "AlF₃(10-11) is made neutral by a partly filled outer plane, and ends, before relaxing and in 2 cells of its face, in F, F₂ at 0.4 Å, Al₂ at 1.0 Å, F₂ at 1.6 Å", "TaNi₃ ends, before relaxing and in one cell of its face, in Ni₂, TaNi at 0.8 Å, TaNi at 2.3 Å"], "other_endings": [], "bonding": "shortest distance across 1.95 Å (Ni–F, the film's atom first); contacts within 1.17 times their covalent radii and 0.7 Å of both atoms' shortest: Ni–F 4.8 per nm² at 1.95–1.99 Å, Ta–F 2.4 per nm² at 2.18 Å, Ni–Al 4.8 per nm² at 2.66–2.85 Å, Ta–Al 2.4 per nm² at 3.30 Å", "structure": {"cell_A": [[-2.398, 4.384, 0.0], [-7.193, -4.384, 0.0], [0.0, 0.0, 48.0]], "symbols": "F F F Al Al F F F F F F Al Al F F F F F F Al Al F F F F F F Al Al F F F F F F Al Al F F F F F F Al Al F F F F F F Al Al F F F F F F Al Al F F F F F F Al Al F F F F F F Al Al F F F Ni Ni Ni Ta Ta Ni Ni Ni Ni Ni Ni Ta Ta Ni Ni Ni Ni Ni Ni Ta Ta Ni Ni Ni Ni Ni Ni Ta Ta Ni Ni Ni Ni Ni Ni Ta Ta Ni Ni Ni Ni Ni Ni Ta Ta Ni Ni Ni", "substrate_atoms": 80, "positions_from_the_learned_potential_A": [[-0.26, 0.2, 7.3], [-2.26, 1.26, 8.58], [-4.74, 0.97, 7.39], [-0.45, 0.78, 8.82], [-4.09, 0.77, 8.87], [-8.36, 0.07, 9.4], [-3.38, -0.69, 9.43], [-7.07, -2.06, 9.4], [-4.14, 2.03, 10.03], [-1.02, -0.01, 10.3], [-5.74, 0.1, 9.84], [-2.39, -0.95, 10.94], [-7.22, -0.69, 10.57], [-3.78, -1.84, 11.45], [-8.62, -1.73, 11.35], [-7.65, 0.57, 11.76], [-2.92, 0.54, 11.79], [-6.19, -1.5, 11.91], [-3.84, 2.89, 12.3], [-4.83, -2.39, 12.76], [-2.37, 1.99, 12.76], [-5.75, 1.09, 13.36], [-0.96, 1.09, 13.36], [-4.31, -0.97, 13.75], [-1.91, 3.41, 13.75], [-5.75, -3.03, 14.15], [-3.35, 1.35, 14.15], [-7.19, -3.93, 14.74], [-4.8, 0.45, 14.74], [-1.44, -0.45, 15.33], [-6.24, -0.45, 15.33], [-5.28, 1.87, 15.72], [-7.68, -2.51, 15.72], [-3.84, -0.19, 16.12], [-8.63, -0.19, 16.12], [-2.4, -1.09, 16.71], [-7.19, -1.09, 16.71], [-3.35, 2.4, 17.3], [-5.75, -1.99, 17.3], [-1.91, 0.34, 17.69], [-6.71, 0.34, 17.69], [-3.35, -1.72, 18.09], [-8.15, -1.72, 18.09], [-4.8, -2.62, 18.68], [-2.4, 1.76, 18.68], [-6.24, -3.52, 19.27], [-3.84, 0.86, 19.27], [-2.88, 3.19, 19.66], [-5.28, -1.2, 19.66], [-1.44, 1.13, 20.06], [-6.24, 1.13, 20.06], [-7.19, -4.16, 20.65], [-4.8, 0.23, 20.65], [-8.15, -0.68, 21.24], [-3.35, -0.68, 21.24], [-6.71, -2.74, 21.63], [-4.31, 1.65, 21.63], [-0.96, -0.4, 22.05], [-5.75, -0.41, 22.05], [-2.41, -1.32, 22.6], [-7.19, -1.31, 22.61], [-3.84, -2.22, 23.24], [-1.48, 2.2, 23.15], [-7.64, 0.1, 23.67], [-2.97, 0.1, 23.58], [-6.24, -1.96, 24.04], [-3.84, 2.45, 24.03], [-4.79, -2.84, 24.63], [-2.42, 1.5, 24.52], [-5.69, 0.78, 25.29], [-0.91, 0.57, 24.88], [-4.27, -1.44, 25.67], [-1.76, 2.85, 25.55], [-8.18, 0.82, 26.01], [-3.28, 0.83, 25.99], [-2.51, 4.27, 26.27], [-4.81, -0.02, 26.62], [-3.84, 3.27, 26.77], [-6.3, -0.93, 26.9], [-0.67, 1.15, 27.35], [-6.1, 1.99, 40.7], [-4.88, -0.24, 40.7], [-2.49, -0.22, 40.04], [-3.69, 1.97, 39.88], [-4.29, -1.32, 38.56], [-5.49, 0.88, 38.37], [-4.28, 3.06, 37.68], [-3.1, 0.88, 37.68], [-6.09, 1.97, 36.26], [-4.89, -0.23, 36.26], [-2.49, -0.22, 35.53], [-3.69, 1.97, 35.39], [-4.29, -1.32, 34.05], [-5.49, 0.87, 33.91], [-4.28, 3.06, 33.17], [-3.09, 0.87, 33.17], [-6.09, 1.97, 31.76], [-4.87, -0.23, 31.76], [-2.46, -0.22, 31.0], [-3.69, 1.96, 30.86], [-4.25, -1.32, 29.58], [-5.47, 0.88, 29.32], [-4.33, 3.08, 28.69], [-3.18, 0.85, 28.7], [-2.5, 4.18, 40.7], [-1.29, 1.95, 40.7], [-6.09, -2.41, 40.04], [-7.29, -0.22, 39.88], [-0.69, 0.88, 38.56], [-1.89, 3.07, 38.37], [-7.88, 0.87, 37.68], [-6.69, -1.31, 37.68], [-2.5, 4.17, 36.26], [-1.29, 1.97, 36.26], [-6.09, -2.41, 35.53], [-7.29, -0.22, 35.39], [-0.7, 0.87, 34.05], [-1.9, 3.07, 33.91], [-7.89, 0.89, 33.18], [-6.69, -1.32, 33.18], [-2.51, 4.19, 31.76], [-1.3, 1.96, 31.76], [-6.12, -2.4, 31.01], [-7.29, -0.21, 30.92], [-0.71, 0.91, 29.49], [-1.9, 3.09, 29.49], [-7.85, 0.85, 28.82], [-6.62, -1.32, 28.8]], "relaxed_positions_A": [[-0.26, 0.2, 7.3], [-2.26, 1.26, 8.58], [-4.74, 0.97, 7.39], [-0.45, 0.78, 8.82], [-4.09, 0.77, 8.87], [-8.36, 0.07, 9.4], [-3.38, -0.69, 9.43], [-7.07, -2.06, 9.4], [-4.14, 2.03, 10.03], [-1.02, -0.01, 10.3], [-5.74, 0.1, 9.84], [-2.39, -0.95, 10.94], [-7.22, -0.69, 10.57], [-3.78, -1.84, 11.45], [-8.62, -1.73, 11.35], [-7.65, 0.57, 11.76], [-2.92, 0.54, 11.79], [-6.19, -1.5, 11.91], [-3.84, 2.89, 12.3], [-4.83, -2.39, 12.76], [-2.37, 1.99, 12.76], [-5.75, 1.09, 13.36], [-0.96, 1.09, 13.36], [-4.31, -0.97, 13.75], [-1.91, 3.41, 13.75], [-5.75, -3.03, 14.15], [-3.35, 1.35, 14.15], [-7.19, -3.93, 14.74], [-4.8, 0.45, 14.74], [-1.44, -0.45, 15.33], [-6.24, -0.45, 15.33], [-5.28, 1.87, 15.72], [-7.68, -2.51, 15.72], [-3.84, -0.19, 16.12], [-8.63, -0.19, 16.12], [-2.4, -1.09, 16.71], [-7.19, -1.09, 16.71], [-3.35, 2.4, 17.3], [-5.75, -1.99, 17.3], [-1.91, 0.34, 17.69], [-6.71, 0.34, 17.69], [-3.35, -1.72, 18.09], [-8.15, -1.72, 18.09], [-4.8, -2.62, 18.68], [-2.4, 1.76, 18.68], [-6.24, -3.52, 19.27], [-3.84, 0.86, 19.27], [-2.88, 3.19, 19.66], [-5.28, -1.2, 19.66], [-1.44, 1.13, 20.06], [-6.24, 1.13, 20.06], [-7.19, -4.16, 20.65], [-4.8, 0.23, 20.65], [-8.15, -0.68, 21.24], [-3.35, -0.68, 21.24], [-6.71, -2.74, 21.63], [-4.31, 1.65, 21.63], [-0.96, -0.41, 22.04], [-5.75, -0.41, 22.04], [-2.4, -1.32, 22.62], [-7.19, -1.31, 22.63], [-3.84, -2.21, 23.24], [-1.47, 2.19, 23.16], [-7.63, 0.11, 23.66], [-2.94, 0.1, 23.57], [-6.23, -1.95, 24.02], [-3.82, 2.44, 24.01], [-4.79, -2.83, 24.65], [-2.39, 1.5, 24.54], [-5.68, 0.79, 25.27], [-0.9, 0.56, 24.92], [-4.28, -1.41, 25.66], [-1.77, 2.88, 25.54], [-8.2, 0.85, 26.01], [-3.29, 0.83, 25.97], [-2.51, 4.27, 26.36], [-4.82, 0.0, 26.62], [-3.9, 3.28, 26.73], [-6.32, -0.92, 26.85], [-0.78, 1.18, 27.34], [-6.16, 1.95, 40.67], [-4.95, -0.27, 40.67], [-2.56, -0.26, 40.01], [-3.76, 1.94, 39.85], [-4.36, -1.35, 38.53], [-5.56, 0.84, 38.34], [-4.35, 3.03, 37.65], [-3.17, 0.85, 37.65], [-6.16, 1.94, 36.23], [-4.95, -0.26, 36.23], [-2.56, -0.25, 35.5], [-3.76, 1.94, 35.36], [-4.36, -1.35, 34.02], [-5.56, 0.84, 33.88], [-4.35, 3.03, 33.13], [-3.16, 0.84, 33.13], [-6.15, 1.92, 31.73], [-4.95, -0.27, 31.72], [-2.55, -0.25, 30.97], [-3.77, 1.93, 30.81], [-4.34, -1.39, 29.58], [-5.54, 0.84, 29.25], [-4.4, 3.0, 28.63], [-3.26, 0.76, 28.64], [-2.57, 4.14, 40.67], [-1.36, 1.92, 40.67], [-6.16, -2.45, 40.01], [-7.36, -0.26, 39.85], [-0.76, 0.84, 38.53], [-1.96, 3.03, 38.34], [-7.95, 0.83, 37.65], [-6.76, -1.34, 37.65], [-2.57, 4.13, 36.23], [-1.36, 1.93, 36.23], [-6.16, -2.45, 35.5], [-7.36, -0.26, 35.36], [-0.76, 0.84, 34.02], [-1.96, 3.03, 33.88], [-7.96, 0.85, 33.14], [-6.76, -1.35, 33.14], [-2.58, 4.14, 31.73], [-1.39, 1.94, 31.73], [-6.19, -2.45, 30.99], [-7.37, -0.26, 30.86], [-0.8, 0.88, 29.49], [-1.99, 3.07, 29.4], [-7.95, 0.79, 28.75], [-6.73, -1.37, 28.71]], "largest_force_eV_per_A": 0.068}, "notes_on_the_results": {"warnings": ["AlF₃'s bare levels, and so the dipole, are those of its partly filled plane, and may be far from a real surface's. So may the line-up, where the crystals hardly bond.", "Alone, the slab of AlF₃ has rearranged, moving an atom of F by 1.6 Å. Its bare levels are that slab's, and the work is measured against it."]}, "run_times": ["structure search with the learned potential PET-MAD and D3 (128 atoms): 796 s on 16 vCPUs (AMD EPYC).", "r²SCAN+rVV10 potentials and edges of a bulk crystal in our DFT code (8 atoms): 9 s on 16 vCPUs (AMD EPYC).", "HSE06 band edges of a bulk crystal in our DFT code (8 atoms): 10 s on 16 vCPUs (Intel Xeon).", "r²SCAN+rVV10 relaxation of a slab in our DFT code, 3 runs (48 to 128 atoms): 63 to 515 s each on 16 vCPUs (Intel Xeon).", "r²SCAN+rVV10 single point of a slab in our DFT code, 3 runs (48 to 128 atoms): 50 to 339 s each on 16 vCPUs (AMD EPYC, Intel Xeon)."]}